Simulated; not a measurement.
{"subject": "Diffusion of W in place of Al, with one Al vacancy, along the (211) twin boundary of CuAl2 (θ phase)", "series": ["Vacancies, alone or with a guest, diffusing along the (211) twin boundary of CuAl2 (θ phase), in which the moving element changes", "Diffusion of W in place of Al, with one Al vacancy, along grain boundaries of CuAl2 (θ phase), in which the boundary changes"], "method": "Plane-wave PAW r²SCAN, at a cutoff of 450 eV, with no spin–orbit coupling, zero-point energy, tunnelling or entropy. The periodic cell has 144 sites and one defect, 8.4 Å from its images. Its size is fixed, as are the atoms at its second boundary, 14.1 Å away. The perfect crystal's cell has 96 sites, and meshes that are about as dense. A learned potential proposed the defect's forms and the hops between them, some of several atoms at once, within about 4.5 Å of the boundary. An optimiser of ours then relaxed on r²SCAN's forces the forms that might be lowest, and the forms and saddles of the lowest routes, aiming at 0.03 eV/Å, on 5 k-points and with a Gaussian smearing of 0.25 eV. It passed by those of the host's hops that the potential, corrected by the case's DFT results, put about 0.3 eV or more under their route's top. Hops in which atoms pass from site to site in a ring round the cell, or that take an antisite about half its width from the rest of the defect, were left out. Each relaxed hop was traced from end to end, in steps that move no atom by more than about 1 Å, so a short one may have no points but its ends and its top. No frequencies were calculated. Each energy is a single point on 27 k-points, with a search for lower electronic states, extrapolated from a smearing of 0.15 eV. There the program solves a few k-points and interpolates to the rest, and the search's trials take a coarser mesh. The other methods are such single points on r²SCAN's deciding structures, on 27 k-points, scaled to their own volume of CuAl2: PBEsol (360 eV, lengths × 1.0011) and RPBE (360 eV, lengths × 1.0199). Lengths, charges and moments are r²SCAN's. A route is a chain of hops that carries W on without end, at least partly along the named direction, and its migration barrier is its highest point over that defect's lowest form. A guest and its vacancy or extra atom travel together, within about half the cell's width, so routes on which they part are left out. Of the host's atoms only Al was sent from site to site, so forms and routes with antisites weren't sought, though any that turned up count. They could raise or lower the barrier. Each migration barrier counts from the lowest state in its own cell, so where the boundary binds the mover it can have a higher one than the crystal and still carry more.", "known_errors": "In random cases without a gap, a second search, twice as hard and on another potential, changed the easiest direction's value by 0.03 eV on average (2% of the mean value), and by over 0.1 eV in 4 of 32, and the other direction's by 0.02 eV on average (1% of the mean value), and by over 0.1 eV in 3 of 32. In tests, mostly of metals' grain boundaries, a new search in a cell of about twice the area changed the easiest direction's value by 0.15 eV on average (8% of the mean value), and by over 0.1 eV in 7 of 12, and the other direction's by 0.13 eV on average (6% of the mean value), and by over 0.1 eV in 3 of 11. One ordered boundary or interface at 0 K isn't a real one, which is more disordered and has many routes. ", "lab_check": "Too few measurements could be compared to pass or fail our migration barriers in conducting compounds. The mean error of r²SCAN was 1.56 eV for 3 loosely measured activation energies of guests in films of TiN (205% of their size, with all of ours too high). Such measurements disagree widely, and a film may have open gaps between its grains.", "clean_boundary": {"method": "r²SCAN", "crystal": "θ phase", "disorientation_deg": 68.16, "energy_J_m2": 0.283, "excess_volume_A": -0.0, "work_of_separation_J_m2": 2.2, "roomiest_hole_radius_A": 2.11, "roomiest_hole_radius_in_the_bulk_A": 1.85, "repeat_in_coincidence_cells": 1, "found_by": "A search of 873 trials on interatomic potentials, ranked by the learned PET-MAD, varied the grains' slide, the boundary's number of atoms and its repeat, at the crystal's composition. r²SCAN relaxed the lowest candidates, and this is the lowest of those that ended soundly, or the simplest that ties with it."}, "doubts": ["At the boundary a lone Al vacancy's lowest form has antisites in r²SCAN. Those weren't sought systematically beside the guest, so the pair may be only metastable, and its values don't compare with that vacancy's."], "in_the_perfect_crystal": [{"defect": "W in place of Al, with one Al vacancy", "searched": {"PET-MAD": {"starts": 122, "forms": 29, "paths": 75}, "r²SCAN": {"forms": 4, "paths": 2, "further_tops_looked_at": 8}}, "forms": [{"form": "A", "W": {"neighbours_A": {"Al": [2.78, 2.78, 2.79, 2.79, 2.87, 2.88, 3.2, 3.21], "Cu": [3.01, 3.02, 3.02, 3.03, 3.37, 3.37, 3.38, 3.38]}, "next_atom_beyond_those_A": 3.96, "Voronoi_volume_A3": 18.7, "from_the_nearest_Al_site_A": 1.04, "Bader_charge_e": -0.68, "moment_muB": 0.0}, "emptiest_Al_site_before_it_was_emptied": {"neighbours_A": {"Cu": [2.56, 2.56, 2.56, 2.56], "Al": [2.7, 2.85, 2.85, 3.07, 3.07, 3.07, 3.07, 3.19, 3.19, 3.19, 3.19]}, "next_atom_beyond_those_A": 4.24, "Voronoi_volume_A3": 15.6}, "nearest_atom_to_that_site_now_A": 1.66, "W_to_that_A": 1.66, "over_the_lowest_form_eV": {"r²SCAN": 0.0}}, {"form": "B", "W": {"neighbours_A": {"Al": [2.57, 2.82, 2.9, 2.9, 2.91, 2.91, 3.05, 3.05, 3.34, 3.34], "Cu": [2.67, 2.67, 2.71, 2.71]}, "next_atom_beyond_those_A": 4.06, "Voronoi_volume_A3": 16.2, "from_the_nearest_Al_site_A": 0.23, "Bader_charge_e": -0.83, "moment_muB": 0.0}, "emptiest_Al_site_before_it_was_emptied": {"neighbours_A": {"Cu": [2.56, 2.56, 2.56, 2.56], "Al": [2.7, 2.85, 2.85, 3.07, 3.07, 3.07, 3.07, 3.19, 3.19, 3.19, 3.19]}, "next_atom_beyond_those_A": 4.24, "Voronoi_volume_A3": 15.6}, "nearest_atom_to_that_site_now_A": 2.58, "W_to_that_A": 2.97, "over_the_lowest_form_eV": {"r²SCAN": 0.48}}], "main_hops": [{"hop": 1, "between_forms": ["B", "B"], "atoms_that_move_A": [["W", 3.11]], "W_at_the_top": {"neighbours_A": {"Cu": [2.48, 2.48]}, "next_atom_beyond_those_A": 2.74, "Voronoi_volume_A3": 17.0, "Bader_charge_e": -1.08, "moment_muB": 0.0}, "top_over_its_two_ends_eV": {"r²SCAN": [0.83, 0.83]}, "top_over_the_lowest_form_eV": {"r²SCAN": 1.31}}], "lowest_route_in_any_direction": {"hops_in_a_repeat": 9, "repeat_A": 4.87, "highest_hop": 1, "migration_barrier_eV": {"r²SCAN": 1.31, "PBEsol": 1.18, "RPBE": 1.06}}}], "at_the_boundary": [{"defect": "W in place of Al, with one Al vacancy", "searched": {"PET-MAD": {"starts": 700, "forms": 355, "paths": 389}, "r²SCAN": {"forms": 11, "paths": 3, "further_tops_looked_at": 7}}, "forms": [{"form": "A", "W": {"height_A": 0.69, "neighbours_A": {"Al": [2.61, 2.65, 2.72, 2.73, 2.79, 2.85, 3.03], "Cu": [2.7, 2.8, 2.81, 2.82, 2.94, 2.99, 3.03]}, "next_atom_beyond_those_A": 3.57, "Voronoi_volume_A3": 15.2, "from_the_nearest_Al_site_A": 0.6, "Bader_charge_e": -1.55, "moment_muB": 0.0}, "emptiest_Al_site_before_it_was_emptied": {"height_A": 1.02, "neighbours_A": {"Cu": [2.45, 2.49, 2.52], "Al": [2.7, 2.73, 2.74, 2.8, 2.94, 2.98, 3.04, 3.07]}, "next_atom_beyond_those_A": 3.17, "Voronoi_volume_A3": 15.2}, "nearest_atom_to_that_site_now_A": 2.48, "W_to_that_A": 3.97, "over_the_lowest_form_eV": {"r²SCAN": 0.0}}, {"form": "B", "W": {"height_A": 0.77, "neighbours_A": {"Al": [2.61, 2.69, 2.74, 2.76, 2.77, 2.77, 2.94, 3.38, 3.41], "Cu": [2.69, 2.81, 2.83, 2.86, 3.03, 3.04]}, "next_atom_beyond_those_A": 4.1, "Voronoi_volume_A3": 15.5, "from_the_nearest_Al_site_A": 0.45, "Bader_charge_e": -1.68, "moment_muB": 0.0}, "antisites": ["Cu on Al, 2.6 Å from the empty site"], "atoms_between_sites": ["Al"], "element_of_the_empty_site": "Cu", "emptiest_Al_site_before_it_was_emptied": {"height_A": 1.07, "neighbours_A": {"Cu": [2.48, 2.51, 2.53, 2.63, 2.78], "Al": [2.74, 2.84, 2.9, 3.04, 3.05, 3.06, 3.08]}, "next_atom_beyond_those_A": 3.14, "Voronoi_volume_A3": 15.3}, "nearest_atom_to_that_site_now_A": 0.6, "W_to_that_A": 4.8, "host_atoms_well_off_their_sites": 1, "over_the_lowest_form_eV": {"r²SCAN": 0.01}}, {"form": "C", "W": {"height_A": 1.41, "neighbours_A": {"Al": [2.6, 2.62, 2.76, 2.79, 2.82, 2.83, 2.91, 2.96], "Cu": [2.63, 2.67, 2.74]}, "next_atom_beyond_those_A": 3.34, "Voronoi_volume_A3": 15.7, "from_the_nearest_Al_site_A": 0.2, "Bader_charge_e": -1.83, "moment_muB": 0.0}, "emptiest_Al_site_before_it_was_emptied": {"height_A": 1.07, "neighbours_A": {"Cu": [2.48, 2.51, 2.53, 2.63, 2.78], "Al": [2.74, 2.84, 2.9, 3.04, 3.05, 3.06, 3.08]}, "next_atom_beyond_those_A": 3.14, "Voronoi_volume_A3": 15.3}, "nearest_atom_to_that_site_now_A": 1.72, "W_to_that_A": 3.11, "host_atoms_well_off_their_sites": 1, "over_the_lowest_form_eV": {"r²SCAN": 0.84}}, {"form": "D", "W": {"height_A": 0.91, "neighbours_A": {"Cu": [2.56, 2.73, 2.94, 2.98], "Al": [2.59, 2.6, 2.68, 2.75, 2.85, 2.87, 2.9, 2.99]}, "next_atom_beyond_those_A": 4.0, "Voronoi_volume_A3": 16.0, "from_the_nearest_Al_site_A": 0.44, "Bader_charge_e": -1.97, "moment_muB": 0.0}, "emptiest_Al_site_before_it_was_emptied": {"height_A": 1.36, "neighbours_A": {"Cu": [2.51, 2.59, 2.6], "Al": [2.75, 2.83, 2.89, 2.91, 2.94, 3.04, 3.04, 3.06]}, "next_atom_beyond_those_A": 3.24, "Voronoi_volume_A3": 16.5}, "nearest_atom_to_that_site_now_A": 2.55, "W_to_that_A": 2.83, "over_the_lowest_form_eV": {"r²SCAN": 0.87}}], "main_hops": [{"hop": 1, "between_forms": ["C", "D"], "atoms_that_move_A": [["W", 3.03], ["Al", 1.15]], "W_at_the_top": {"height_A": 1.04, "neighbours_A": {"Al": [2.59, 2.71, 2.75, 2.8, 2.8, 2.87, 3.06], "Cu": [2.59, 2.71, 2.96, 3.13]}, "next_atom_beyond_those_A": 3.65, "Voronoi_volume_A3": 17.3, "Bader_charge_e": -1.24, "moment_muB": -0.0}, "top_over_its_two_ends_eV": {"r²SCAN": [0.77, 0.74]}, "top_over_the_lowest_form_eV": {"r²SCAN": 1.6}}], "lowest_route_along_[01-1]": {"hops_in_a_repeat": 7, "repeat_A": {"[01-1]": 0.84, "normal to [01-1]": 4.8}, "highest_hop": 1, "migration_barrier_eV": {"r²SCAN": 1.6, "PBEsol": 1.61, "RPBE": 1.43}}, "lowest_route_along_the_normal_to_[01-1]": {"hops_in_a_repeat": 7, "repeat_A": {"[01-1]": 0.84, "normal to [01-1]": 4.8}, "highest_hop": 1, "migration_barrier_eV": {"r²SCAN": 1.6, "PBEsol": 1.61, "RPBE": 1.43}}}], "result": {"in the perfect crystal": {"migration_barrier_eV": {"r²SCAN": 1.31, "PBEsol": 1.18, "RPBE": 1.06}}, "along [01-1]": {"migration_barrier_eV": {"r²SCAN": 1.6, "PBEsol": 1.61, "RPBE": 1.43}}, "along the normal to [01-1]": {"migration_barrier_eV": {"r²SCAN": 1.6, "PBEsol": 1.61, "RPBE": 1.43}}, "segregation_energy_eV_negative_if_bound": {"r²SCAN": -0.91, "PBEsol": -1.03, "RPBE": -0.99}, "easiest_top_over_the_lowest_state_in_the_perfect_crystal_eV": {"r²SCAN": 0.69, "PBEsol": 0.58, "RPBE": 0.44}, "easiest_direction_less_the_perfect_crystal_eV": {"r²SCAN": 0.29, "PBEsol": 0.43, "RPBE": 0.37}, "agreement": "The methods agree on the sign. In r²SCAN, PBEsol and RPBE the migration barrier is higher along the boundary. They span 0.14 eV, or 33% of the largest.", "with_the_segregation_energy_counted": {"about": "That difference plus the segregation energy is the change in the activation energy of the flux that this defect carries, while it's dilute and in equilibrium with the perfect crystal. A strongly bound one soon fills its sites, and then gains less. Another defect may carry more.", "easiest_direction_less_the_perfect_crystal_eV": {"r²SCAN": -0.62, "PBEsol": -0.59, "RPBE": -0.62}, "agreement": "The methods agree on the sign. In r²SCAN, PBEsol and RPBE that flux has a lower activation energy along the boundary. They span 0.03 eV, or 5% of the largest."}, "log10_rates": {"about": "The common logarithm of (kT/h) exp(−E/kT), per second, with that migration barrier as E. The prefactor is assumed, and entropies and correlation are left out, so it may be off by a few powers of ten. It's for a defect that is already there.", "at_100_C": {"easiest direction": {"r²SCAN": -8.7, "PBEsol": -8.9, "RPBE": -6.4, "spread": 2.5}, "perfect crystal": {"r²SCAN": -4.8, "PBEsol": -3.0, "RPBE": -1.4, "spread": 3.4}}, "at_400_C": {"easiest direction": {"r²SCAN": 1.2, "PBEsol": 1.1, "RPBE": 2.4, "spread": 1.3}, "perfect crystal": {"r²SCAN": 3.3, "PBEsol": 4.3, "RPBE": 5.2, "spread": 1.9}}}}, "structures": {"of": "W in place of Al, with one Al vacancy, at the boundary, relaxed in r²SCAN", "cell_A": [[6.8402, -4.8015, 0.0], [1.689, 9.603, 0.0], [0.0, 0.0, 28.1067]], "boundary_at_z_A": 14.05, "symbols": "Cu Cu Cu Cu Cu Cu Cu Cu Al Al Al Al Al Al Al Al Al Al Al Al Al Al Al Al Cu Cu Cu Cu Cu Cu Cu Cu Cu Cu Cu Cu Cu Cu Cu Cu Cu Cu Cu Cu Cu Cu Cu Cu Cu Cu Cu Cu Cu Cu Cu Cu Cu Cu Cu Cu Cu Cu Cu Cu Al Al Al Al Al Al Al Al Al Al Al Al Al Al Al Al Al Al Al Al Al Al Al Al Al Al Al Al Al Al Al Al Al Al Al Al Al Al Al Al Al Al Al Al Al Al Al Al Al Al Al Al Al Al Al Al Al Al Al Al Al Al Al Al Al Al Al Al Al Al Al Al Al Al Al Al Al Al W", "lowest_form_A": [[1.46, 2.08, 0.71], [7.63, 3.55, 1.82], [1.59, 2.34, 26.37], [3.09, 0.71, 27.65], [2.31, 6.88, 0.71], [8.48, 8.35, 1.82], [2.43, 7.14, 26.37], [3.93, 5.51, 27.65], [5.3, 4.05, 1.02], [6.82, 1.18, 1.32], [2.38, 4.43, 1.5], [3.8, 1.88, 1.7], [5.43, 0.67, 26.75], [0.71, 0.08, 27.03], [3.82, 3.08, 27.09], [7.02, 2.82, 27.39], [6.14, 8.85, 1.02], [7.67, 5.98, 1.32], [3.22, 9.23, 1.5], [4.64, 6.68, 1.7], [6.27, 5.47, 26.75], [1.55, 4.88, 27.03], [4.67, 7.88, 27.09], [7.87, 7.62, 27.39], [5.33, 0.29, 3.06], [3.81, 1.76, 4.24], [2.31, 3.22, 5.4], [8.5, 4.69, 6.57], [6.18, 1.4, 7.74], [4.67, 2.85, 8.91], [3.19, 4.31, 10.11], [0.9, 1.01, 11.18], [6.91, 2.49, 12.37], [5.43, 4.06, 13.63], [7.01, 2.66, 14.82], [0.9, 1.19, 15.82], [3.17, 4.47, 17.12], [4.68, 3.01, 18.31], [6.21, 1.55, 19.45], [0.02, 0.09, 20.62], [2.37, 3.42, 21.8], [3.89, 1.96, 22.96], [5.38, 0.52, 24.17], [7.74, 3.89, 25.31], [6.18, 5.1, 3.06], [4.66, 6.56, 4.24], [3.15, 8.02, 5.4], [9.35, 9.51, 6.56], [7.02, 6.15, 7.74], [5.52, 7.62, 8.9], [4.04, 9.07, 10.07], [1.66, 5.76, 11.24], [7.92, 7.3, 12.28], [6.31, 8.87, 13.56], [7.85, 7.4, 14.72], [1.68, 5.98, 15.91], [4.04, 9.29, 17.14], [5.55, 7.82, 18.3], [7.06, 6.36, 19.47], [0.86, 4.88, 20.63], [3.22, 8.22, 21.79], [4.73, 6.76, 22.97], [6.23, 5.33, 24.17], [8.59, 8.69, 25.31], [1.46, 2.05, 3.27], [3.85, 4.23, 3.68], [6.16, 2.61, 3.7], [8.48, 4.71, 4.01], [5.31, 0.23, 5.63], [7.66, 2.38, 5.94], [2.32, 0.75, 6.06], [4.66, 2.91, 6.36], [2.32, 3.18, 7.96], [3.84, 0.51, 8.27], [7.06, 3.7, 8.47], [0.86, 1.02, 8.68], [6.16, 1.33, 10.29], [0.85, 3.44, 10.5], [3.22, 1.81, 10.73], [5.49, 4.02, 11.09], [3.1, 4.15, 12.7], [4.62, 1.68, 13.17], [1.61, 1.9, 13.4], [1.63, 3.58, 15.41], [6.06, 0.32, 15.48], [4.68, 2.89, 15.8], [7.06, 2.72, 17.36], [4.66, 0.54, 17.71], [2.34, 2.13, 17.72], [0.04, 0.06, 18.07], [3.19, 4.56, 19.67], [0.88, 2.41, 19.97], [6.2, 4.03, 20.1], [3.86, 1.88, 20.42], [6.23, 1.65, 22.01], [4.73, 4.29, 22.36], [1.55, 1.1, 22.4], [7.72, 3.78, 22.76], [2.4, 3.49, 24.32], [7.73, 1.41, 24.61], [5.36, 3.0, 24.81], [3.06, 0.79, 25.09], [2.31, 6.86, 3.26], [4.7, 9.03, 3.67], [7.01, 7.41, 3.72], [9.33, 9.51, 4.01], [6.16, 5.03, 5.62], [8.5, 7.17, 5.93], [3.17, 5.55, 6.07], [5.51, 7.7, 6.36], [3.16, 7.95, 7.97], [4.66, 5.31, 8.3], [7.84, 8.5, 8.33], [1.68, 5.84, 8.7], [7.05, 6.08, 10.3], [1.68, 8.32, 10.8], [4.08, 6.61, 10.8], [6.37, 8.79, 11.01], [4.01, 8.94, 12.65], [8.67, 9.57, 12.94], [5.78, 6.42, 13.06], [2.3, 6.87, 13.32], [4.01, 5.57, 15.05], [2.53, 8.36, 15.48], [6.91, 5.13, 15.54], [5.51, 7.84, 15.72], [7.86, 7.46, 17.28], [5.48, 5.36, 17.73], [3.19, 6.95, 17.79], [0.84, 4.8, 18.07], [4.05, 9.35, 19.68], [1.72, 7.21, 19.99], [7.05, 8.83, 20.1], [4.7, 6.67, 20.42], [7.07, 6.45, 22.02], [5.57, 9.09, 22.35], [2.39, 5.9, 22.41], [8.56, 8.58, 22.76], [3.24, 8.3, 24.32], [8.58, 6.2, 24.61], [6.2, 7.8, 24.81], [3.9, 5.6, 25.09], [8.28, 4.72, 13.36]], "top_of_the_easiest_route_A": [[1.46, 2.08, 0.71], [7.63, 3.55, 1.82], [1.59, 2.34, 26.37], [3.09, 0.71, 27.65], [2.31, 6.88, 0.71], [8.48, 8.35, 1.82], [2.43, 7.14, 26.37], [3.93, 5.51, 27.65], [5.3, 4.05, 1.02], [6.82, 1.18, 1.32], [2.38, 4.43, 1.5], [3.8, 1.88, 1.7], [5.43, 0.67, 26.75], [0.71, 0.08, 27.03], [3.82, 3.08, 27.09], [7.02, 2.82, 27.39], [6.14, 8.85, 1.02], [7.67, 5.98, 1.32], [3.22, 9.23, 1.5], [4.64, 6.68, 1.7], [6.27, 5.47, 26.75], [1.55, 4.88, 27.03], [4.67, 7.88, 27.09], [7.87, 7.62, 27.39], [5.32, 0.3, 3.06], [3.8, 1.76, 4.25], [2.29, 3.22, 5.41], [8.47, 4.72, 6.57], [6.13, 1.36, 7.74], [4.63, 2.8, 8.94], [3.17, 4.28, 10.11], [0.71, 1.11, 11.15], [7.06, 2.56, 12.33], [5.6, 4.16, 13.58], [7.14, 2.63, 14.75], [0.99, 1.11, 15.72], [3.23, 4.45, 17.06], [4.76, 3.03, 18.32], [6.27, 1.56, 19.46], [0.08, 0.07, 20.63], [2.41, 3.42, 21.77], [3.92, 1.96, 22.96], [5.41, 0.52, 24.16], [7.76, 3.88, 25.31], [6.16, 5.1, 3.06], [4.64, 6.57, 4.25], [3.12, 8.02, 5.42], [9.33, 9.51, 6.56], [6.94, 6.2, 7.74], [5.46, 7.71, 8.92], [3.89, 9.1, 10.18], [1.76, 5.84, 11.28], [7.89, 7.46, 12.33], [6.45, 8.94, 13.74], [7.97, 7.41, 14.77], [1.76, 5.92, 15.85], [4.09, 9.25, 17.16], [5.63, 7.8, 18.33], [7.13, 6.34, 19.46], [0.92, 4.88, 20.6], [3.26, 8.22, 21.79], [4.77, 6.76, 22.97], [6.25, 5.32, 24.17], [8.6, 8.68, 25.31], [1.46, 2.05, 3.26], [3.84, 4.23, 3.68], [6.15, 2.62, 3.7], [8.47, 4.72, 4.01], [5.29, 0.22, 5.62], [7.61, 2.38, 5.92], [2.3, 0.76, 6.09], [4.64, 2.9, 6.37], [2.29, 3.16, 7.97], [3.76, 0.52, 8.35], [6.9, 3.7, 8.28], [0.77, 1.06, 8.67], [6.14, 1.25, 10.33], [0.81, 3.56, 10.55], [3.12, 1.82, 10.82], [5.55, 4.01, 11.0], [3.19, 4.26, 12.66], [4.76, 1.77, 13.1], [-0.43, 0.12, 13.14], [1.95, 3.36, 15.04], [6.25, 0.24, 15.66], [4.89, 3.04, 15.79], [7.14, 2.67, 17.32], [4.69, 0.54, 17.8], [2.39, 2.16, 17.69], [0.1, -0.0, 18.05], [3.27, 4.56, 19.65], [0.94, 2.4, 19.95], [6.26, 4.02, 20.11], [3.91, 1.88, 20.41], [6.27, 1.64, 22.02], [4.76, 4.29, 22.35], [1.59, 1.09, 22.41], [7.75, 3.77, 22.76], [2.42, 3.49, 24.31], [7.75, 1.4, 24.6], [5.37, 3.0, 24.82], [3.08, 0.8, 25.09], [2.3, 6.86, 3.26], [4.68, 9.04, 3.69], [6.99, 7.42, 3.71], [9.32, 9.51, 4.0], [6.12, 5.03, 5.62], [8.48, 7.18, 5.94], [3.13, 5.56, 6.06], [5.47, 7.73, 6.36], [3.12, 7.98, 7.99], [4.62, 5.3, 8.26], [7.79, 8.52, 8.34], [1.64, 5.81, 8.71], [6.96, 6.25, 10.31], [1.56, 8.33, 10.47], [4.15, 6.53, 10.64], [6.07, 8.91, 11.28], [5.15, 10.44, 15.3], [8.9, 9.68, 13.14], [5.67, 6.61, 13.04], [2.96, 7.48, 12.77], [4.09, 5.62, 15.01], [2.76, 8.29, 15.24], [7.05, 5.06, 15.61], [5.64, 7.68, 15.8], [8.0, 7.42, 17.3], [5.54, 5.34, 17.74], [3.25, 6.93, 17.72], [0.93, 4.8, 18.05], [4.12, 9.35, 19.69], [1.78, 7.21, 19.97], [7.11, 8.8, 20.14], [4.76, 6.66, 20.42], [7.11, 6.43, 22.02], [5.61, 9.09, 22.36], [2.42, 5.89, 22.41], [8.59, 8.57, 22.75], [3.27, 8.3, 24.32], [8.59, 6.2, 24.6], [6.22, 7.8, 24.82], [3.91, 5.6, 25.09], [10.88, 5.15, 13.01]]}, "run_times": ["search for forms and paths on the learned potential PET-MAD (143 atoms): 4,959 s on 16 vCPUs (AMD EPYC).", "r²SCAN relaxations of forms, paths and saddles in the DFT code, 8 runs (143 atoms): 11 to 119 s each on one H100.", "force constants on the learned potential PET-MAD, from which DFT's optimiser starts, 6 runs (143 atoms): 49 to 91 s each on 8 vCPUs (AMD EPYC, Intel Xeon).", "search for forms and paths on the learned potential PET-MAD, 12 runs (95 to 143 atoms): 2 to 1,055 s each on 8 vCPUs (AMD EPYC, Intel Xeon).", "r²SCAN relaxations of forms, paths and saddles in the DFT code, 13 runs (95 to 143 atoms): 161 to 2,680 s each on 8 vCPUs (AMD EPYC, AMD EPYC 9755, Intel Xeon).", "r²SCAN single point, with a search for lower electronic states, in the DFT code, 8 runs (95 to 143 atoms): 19 to 34 s each on one H100.", "PBEsol stresses of the perfect crystal, for its lattice, in the DFT code (6 atoms): 51 s on 16 vCPUs (AMD EPYC).", "PBEsol single point, with a search for lower electronic states, in the DFT code, 5 runs (95 to 143 atoms): 16 to 24 s each on one H100.", "RPBE stresses of the perfect crystal, for its lattice, in the DFT code (6 atoms): 49 s on 16 vCPUs (AMD EPYC).", "RPBE single point, with a search for lower electronic states, in the DFT code, 5 runs (95 to 143 atoms): 15 to 31 s each on one H100.", "r²SCAN single point, with a search for lower electronic states, in the DFT code (144 atoms): 30 s on one H200.", "PBEsol single point, with a search for lower electronic states, in the DFT code (144 atoms): 15 s on one H200.", "RPBE single point, with a search for lower electronic states, in the DFT code (144 atoms): 20 s on one H200.", "r²SCAN single point, with a search for lower electronic states, in the DFT code (96 atoms): 247 s on 8 vCPUs (AMD EPYC).", "PBEsol single point, with a search for lower electronic states, in the DFT code (96 atoms): 120 s on 8 vCPUs (AMD EPYC).", "RPBE single point, with a search for lower electronic states, in the DFT code (96 atoms): 129 s on 8 vCPUs (AMD EPYC)."]}